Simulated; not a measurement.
{"material": "P6₃/mmc Hf₂S(0001) on C2/c ZnSiO₃(010)", "family": "metals on semiconductors and insulators", "design": {"substrate": "ZnSiO3", "film": "Hf2S", "fit": 1}, "method": "One abrupt interface between two stoichiometric slabs in vacuum, at 0 K, with the film strained to the substrate. Indices are on the axes of each space group's standard setting. Each crystal was relaxed beforehand in r²SCAN+rVV10 in VASP. The learned potential PET-MAD ranked its faces and endings, and with D3 chose the arrangement, and but for magnetic metals and some other magnets set the film's thinning and inner displacements and each slab's far face, which DFT holds as they are. r²SCAN+rVV10 in our DFT code (PAW, 480 eV, dipole correction) relaxed up to 6 Å on each side of the interface, and the same atoms of each slab alone, for up to three pairs of endings. The values are those of the pair with the highest work of separation less the cost of its two cuts, which is the potential's less what the bare slabs gain in DFT. Band edges are those of the unstrained bulk crystals in HSE06, plus any spin–orbit shift from r²SCAN in VASP, lined up by the atoms' potentials in each slab's middle, and followed to the interface along any field there.", "check_against_measurements": {"summary": "The barriers were compared with published measurements on 249 pairs, whatever face was measured and with a pair's two barriers related by its measured gap, and were 0.45 eV off for electrons and 0.53 for holes (root mean square), with the largest misses on wide gaps. Their differences between two substrates under one metal beat predicting none, though for electrons only narrowly without the gaps of over 5 eV, but those between two metals on one substrate didn't: they were 0.44 eV off against 0.38, though 70% of those measured at 0.2 eV or more had the right sign. The works were compared with those of 62 pairs, mostly from liquid drops on ceramics or glass and then raised by 28% (the median by which the solid metals' calculated surface energies exceed their liquids' measured surface tensions), and were 0.76 J/m² too high on average, most of all on nitrides, SiC and diamond, and their differences were worse than predicting none (1.04 against 0.54 J/m²). The dipole is unchecked. Where two metals' barriers were calculated to differ by 0.65 eV or more, the measured difference was typically a third of that, so a ranking of metals is the calculation's, and may not hold in real contacts. The 25 electron barriers that were calculated at 0.6 eV or less, with 1.5 eV or more for holes, were 0.5 eV too low on average. About a fifth of the library was added after this comparison: most of its magnets, ordered alloys and semimetals, every crystal of over 24 atoms, and those with Pr, Nd or a noble gas. Eleven electron barriers with those metals, seven of them Cr's, were then 0.77 eV off, or 0.43 without Cr on BN, which was 2.2 eV too low. Three more were stopped unfinished.", "properties": {"electron barrier": {"bar": "missed, with an error in a change of substrate of 0.63 eV, against a bar of 0.40 and 1.31 for predicting no change", "least_change_taken_as_resolved": "0.65 eV"}, "hole barrier": {"bar": "missed, with an error in a change of substrate of 0.80 eV, against a bar of 0.40 and 1.71 for predicting no change", "least_change_taken_as_resolved": "0.8 eV"}}, "failed": {"a barrier's change between two metals on one substrate": "an error of 0.44 eV, against a bar of 0.40 and 0.38 for predicting no change", "work of separation": "an error in a change of 1.04 J/m², against a bar of 0.45 and 0.54 for predicting no change"}}, "known_limit": "Against measurements of liquid metals on crystals with a gap, this method's works of separation did worse than predicting no change. They are those of ideal, clean faces, and can be many times the measured ones, above all on diamond, SiC and nitrides.", "warnings": ["Nothing tests how far the two crystals would react in time, or whether this interface could be grown. Other faces, endings or oxygen contents can give very different values."], "caution": "Some of these results are doubtful; see the notes after them.", "substrate": {"formula": "ZnSiO3", "space_group": "C2/c", "lattice_lengths_A": [9.714, 9.108, 5.284], "face": "(010)", "cells_in_the_ending": 1, "outer_planes_before_relaxing": "ZnO₂, ZnSi₂O₂ at 1.6 Å, O₂ at 2.1 Å, O₂ at 2.7 Å (the cut goes through a plane of Zn₂O₄, and leaves it partly filled, with ZnO₂)", "on_the_relaxed_bare_face": "each element's outermost atom lies at a depth of 0.0 Å for O, 0.1 Å for Zn and 1.4 Å for Si", "hse06_gap_eV": 5.55, "r2scan_rvv10_gap_without_spin_orbit_coupling_eV": 4.15, "spin_orbit_coupling_included": true, "bare_ionisation_energy_eV": 8.54, "bare_electron_affinity_eV": 2.99}, "film": {"formula": "Hf2S", "space_group": "P6_3/mmc", "lattice_lengths_A": [3.366, 3.366, 11.71], "face": "(0001)", "cells_in_the_ending": 1, "outer_planes_before_relaxing": "Hf, Hf at 2.3 Å", "on_the_relaxed_bare_face": "each element's outermost atom lies at a depth of 0.0 Å for Hf and 4.0 Å for S", "note": "The lattice lengths are the unstrained crystal's, and the bare levels the strained film's.", "bare_work_function_eV": 4.33}, "fit": "9 cells of Hf₂S(0001) on 2 of ZnSiO₃(010), with [5-4-10] along [101], in 95.8 Å² and 214 atoms; the film is strained by +4.7% and +3.6% in the plane and −2.9% along its normal", "values": {"electron_barrier_eV": 0.71, "hole_barrier_eV": 4.84, "work_of_separation_J_per_m2": 2.94, "shortest_distance_across_A": 2.1, "interface_dipole_eV": 0.63}, "standard_errors": {}, "definitions": {"electron_barrier_eV": "The substrate's conduction edge less the Fermi level.", "hole_barrier_eV": "The Fermi level less the substrate's valence edge.", "work_of_separation_J_per_m2": "The energy to part the interface into two relaxed slabs, with the film still strained.", "shortest_distance_across_A": "The shortest distance between an atom of the substrate and one of the film.", "interface_dipole_eV": "How far joining raises the film's levels against the substrate's, from where a common vacuum level puts them."}, "search": ["the learned potential PET-MAD, with D3's dispersion, relaxed 32 placings of 2 pairs of endings, and has a work of separation of 2.94 J/m² for this one", "ZnSiO₃ ends, before relaxing and in one cell of its face, in ZnO₂, ZnSi₂O₂ at 1.6 Å, O₂ at 2.1 Å, O₂ at 2.7 Å (the cut goes through a plane of Zn₂O₄, and leaves it partly filled, with ZnO₂)", "Hf₂S ends, before relaxing and in one cell of its face, in Hf, Hf at 2.3 Å"], "other_endings": [], "bonding": "shortest distance across 2.10 Å (Hf–O, the film's atom first); contacts within 1.17 times their covalent radii and 0.7 Å of both atoms' shortest: Hf–O 13.6 per nm² at 2.10–2.46 Å, Hf–Zn 6.3 per nm² at 2.67–2.85 Å", "structure": {"cell_A": [[1.798, 9.067, 0.0], [-10.567, 0.0, 0.0], [0.0, 0.0, 43.2]], "symbols": "Zn O O Zn Si Si O O O O O O O O Si Si Zn Zn O O O O Zn Zn Si Si O O O O O O O O Si Si Zn Zn O O O O Zn Zn Si Si O O O O O O O O Si Si Zn Zn O O O O Zn Zn Si Si O O O O O O O O Si Si Zn O O Zn Zn O O Zn Si Si O O O O O O O O Si Si Zn Zn O O O O Zn Zn Si Si O O O O O O O O Si Si Zn Zn O O O O Zn Zn Si Si O O O O O O O O Si Si Zn Zn O O O O Zn Zn Si Si O O O O O O O O Si Si Zn O O Zn S Hf Hf S Hf Hf S Hf Hf S Hf Hf S Hf Hf S Hf Hf S Hf Hf S Hf Hf S Hf Hf S Hf Hf S Hf Hf S Hf Hf S Hf Hf S Hf Hf S Hf Hf S Hf Hf S Hf Hf S Hf Hf", "substrate_atoms": 160, "positions_from_the_learned_potential_A": [[-1.32, 0.0, 7.18], [-0.88, 7.88, 7.08], [-5.25, 1.19, 7.09], [-3.06, 4.53, 8.63], [-1.4, 7.21, 8.45], [-4.72, 1.85, 8.45], [-1.5, 5.59, 8.47], [0.65, 3.48, 8.47], [-2.92, 7.74, 8.89], [-3.2, 1.32, 8.89], [-0.55, 1.36, 9.58], [-0.29, 7.71, 9.58], [-2.09, 3.4, 10.08], [-4.04, 5.66, 10.08], [-2.07, 1.77, 10.01], [1.23, 7.29, 10.01], [-0.42, 4.53, 10.06], [-3.06, 4.53, 11.52], [-2.42, 1.08, 11.42], [1.57, 7.99, 11.42], [0.66, 3.45, 11.6], [-1.51, 5.62, 11.6], [-3.96, 0.0, 11.62], [0.48, 9.07, 12.84], [0.35, 2.75, 13.01], [-1.2, 6.32, 13.01], [-4.94, 1.12, 13.01], [-1.19, 7.95, 13.01], [-1.12, 3.24, 13.53], [0.27, 5.82, 13.53], [-2.37, 5.82, 14.04], [-3.76, 3.24, 14.04], [1.45, 7.95, 14.56], [-2.3, 1.12, 14.56], [-3.84, 6.32, 14.56], [-2.29, 2.75, 14.56], [-2.16, 9.07, 14.73], [0.48, 9.07, 15.94], [-4.15, 5.64, 15.99], [-1.98, 3.43, 15.99], [-1.08, 7.96, 16.14], [-5.04, 1.1, 16.14], [-0.42, 4.53, 16.19], [-3.06, 4.53, 17.39], [-1.39, 7.28, 17.57], [-4.74, 1.78, 17.57], [-1.4, 5.65, 17.57], [0.55, 3.41, 17.57], [-2.86, 7.78, 18.08], [-3.27, 1.29, 18.08], [-0.63, 1.29, 18.6], [-0.22, 7.78, 18.6], [-2.09, 3.41, 19.11], [-4.04, 5.65, 19.11], [-2.09, 1.78, 19.11], [1.25, 7.28, 19.11], [-0.42, 4.53, 19.29], [-3.04, 4.55, 20.47], [-2.46, 1.13, 20.55], [-8.99, 7.93, 20.56], [0.63, 3.49, 20.79], [-1.45, 5.66, 20.68], [-4.01, 0.04, 20.9], [-1.32, 0.01, 21.75], [0.29, 2.77, 22.19], [-1.22, 6.31, 22.12], [-4.89, 1.23, 22.28], [-1.06, 7.94, 22.18], [-1.13, 3.34, 22.76], [0.11, 5.71, 22.86], [-2.55, 5.88, 22.98], [-3.71, 3.33, 23.36], [1.17, 7.71, 24.22], [-1.97, 1.69, 24.6], [-3.86, 6.58, 23.61], [-2.2, 3.15, 23.95], [-4.89, 0.47, 24.32], [-3.88, 6.45, 25.26], [-2.04, 4.26, 25.17], [-0.8, 8.15, 24.63], [-6.61, 0.0, 7.18], [-6.16, 7.88, 7.08], [0.03, 1.19, 7.09], [-8.34, 4.53, 8.63], [-6.68, 7.21, 8.45], [-10.0, 1.85, 8.45], [-6.78, 5.59, 8.47], [-4.63, 3.48, 8.47], [-8.2, 7.74, 8.89], [-8.48, 1.32, 8.89], [-5.83, 1.36, 9.58], [-5.57, 7.71, 9.58], [-7.37, 3.4, 10.08], [-9.32, 5.66, 10.08], [-7.35, 1.77, 10.01], [-4.05, 7.29, 10.01], [-5.7, 4.53, 10.06], [-8.35, 4.53, 11.52], [-7.7, 1.08, 11.42], [-3.71, 7.99, 11.42], [-4.62, 3.45, 11.6], [-6.79, 5.62, 11.6], [-9.25, 0.0, 11.62], [-4.81, 9.07, 12.84], [-4.93, 2.75, 13.01], [-6.48, 6.32, 13.01], [-10.22, 1.12, 13.01], [-6.47, 7.95, 13.01], [-6.4, 3.24, 13.53], [-5.01, 5.82, 13.53], [-7.65, 5.82, 14.04], [-9.04, 3.24, 14.04], [-3.83, 7.95, 14.56], [-7.58, 1.12, 14.56], [-9.12, 6.32, 14.56], [-7.57, 2.75, 14.56], [-7.45, 9.07, 14.73], [-4.81, 9.07, 15.94], [-9.43, 5.64, 15.99], [-7.27, 3.43, 15.99], [-6.37, 7.96, 16.14], [-10.33, 1.1, 16.14], [-5.71, 4.53, 16.19], [-8.35, 4.53, 17.39], [-6.68, 7.28, 17.57], [-10.02, 1.78, 17.57], [-6.68, 5.65, 17.57], [-4.73, 3.41, 17.57], [-8.14, 7.78, 18.08], [-8.55, 1.29, 18.08], [-5.91, 1.29, 18.6], [-5.5, 7.78, 18.6], [-7.37, 3.41, 19.11], [-9.32, 5.65, 19.11], [-7.38, 1.78, 19.11], [-4.03, 7.28, 19.11], [-5.71, 4.53, 19.29], [-8.37, 4.52, 20.46], [-7.71, 1.12, 20.55], [-3.72, 7.99, 20.54], [-4.65, 3.58, 20.92], [-6.76, 5.53, 20.81], [-9.27, 0.04, 20.84], [-6.67, 0.01, 21.83], [-4.88, 2.84, 22.32], [-6.6, 6.28, 22.21], [0.18, 1.16, 22.09], [-6.6, 7.88, 22.2], [-6.34, 3.27, 23.07], [-5.2, 5.8, 23.0], [-7.83, 5.75, 23.17], [-9.06, 3.18, 23.24], [-3.93, 8.11, 23.28], [-7.61, 0.96, 23.37], [-9.25, 6.13, 23.83], [-7.67, 2.49, 23.72], [-6.81, 8.64, 24.39], [-9.34, 5.42, 25.33], [-7.62, 2.61, 25.39], [-5.79, 4.64, 24.74], [-2.28, 5.55, 36.12], [-2.27, 7.58, 34.66], [-4.03, 6.58, 32.28], [-2.22, 5.57, 30.55], [-4.03, 6.54, 28.97], [-2.67, 7.81, 26.61], [-5.8, 5.55, 36.12], [-5.79, 7.58, 34.66], [-7.55, 6.58, 32.28], [-5.81, 5.58, 30.62], [-7.58, 6.55, 28.89], [-5.76, 7.2, 26.6], [-4.03, 8.58, 36.12], [-5.81, 1.53, 34.66], [-7.58, 0.53, 32.28], [-4.03, 8.6, 30.61], [-7.53, 0.45, 28.81], [-5.82, 1.73, 26.62], [-4.05, 2.53, 36.12], [-4.04, 4.55, 34.66], [-5.8, 3.55, 32.28], [-4.04, 2.58, 30.59], [-5.81, 3.63, 28.9], [-3.79, 4.58, 26.6], [-9.32, 5.55, 36.12], [1.26, 7.58, 34.66], [-0.51, 6.58, 32.28], [-9.36, 5.59, 30.54], [-0.57, 6.63, 28.73], [-8.98, 7.61, 26.42], [-7.55, 8.58, 36.12], [-9.33, 1.53, 34.66], [-0.53, 0.53, 32.28], [-7.54, 8.6, 30.56], [-0.51, 0.52, 28.82], [-9.23, 1.6, 26.6], [-7.57, 2.53, 36.12], [-7.56, 4.55, 34.66], [-9.33, 3.55, 32.28], [-7.56, 2.53, 30.55], [-9.32, 3.53, 28.88], [-7.68, 4.58, 26.63], [-0.5, 8.58, 36.12], [-2.29, 1.53, 34.66], [-4.05, 0.53, 32.28], [-0.48, 8.59, 30.55], [-4.1, 0.56, 28.94], [-2.43, 1.29, 26.52], [-0.53, 2.53, 36.12], [-0.52, 4.55, 34.66], [-2.28, 3.55, 32.28], [-0.51, 2.53, 30.58], [-2.24, 3.5, 28.88], [-0.43, 4.57, 26.51]], "relaxed_positions_A": [[-1.32, 0.0, 7.18], [-0.88, 7.88, 7.08], [-5.25, 1.19, 7.09], [-3.06, 4.53, 8.63], [-1.4, 7.21, 8.45], [-4.72, 1.85, 8.45], [-1.5, 5.59, 8.47], [0.65, 3.48, 8.47], [-2.92, 7.74, 8.89], [-3.2, 1.32, 8.89], [-0.55, 1.36, 9.58], [-0.29, 7.71, 9.58], [-2.09, 3.4, 10.08], [-4.04, 5.66, 10.08], [-2.07, 1.77, 10.01], [1.23, 7.29, 10.01], [-0.42, 4.53, 10.06], [-3.06, 4.53, 11.52], [-2.42, 1.08, 11.42], [1.57, 7.99, 11.42], [0.66, 3.45, 11.6], [-1.51, 5.62, 11.6], [-3.96, 0.0, 11.62], [0.48, 9.07, 12.84], [0.35, 2.75, 13.01], [-1.2, 6.32, 13.01], [-4.94, 1.12, 13.01], [-1.19, 7.95, 13.01], [-1.12, 3.24, 13.53], [0.27, 5.82, 13.53], [-2.37, 5.82, 14.04], [-3.76, 3.24, 14.04], [1.45, 7.95, 14.56], [-2.3, 1.12, 14.56], [-3.84, 6.32, 14.56], [-2.29, 2.75, 14.56], [-2.16, 9.07, 14.73], [0.48, 9.07, 15.94], [-4.15, 5.64, 15.99], [-1.98, 3.43, 15.99], [-1.08, 7.96, 16.14], [-5.04, 1.1, 16.14], [-0.42, 4.53, 16.19], [-3.06, 4.53, 17.39], [-1.39, 7.28, 17.57], [-4.74, 1.78, 17.57], [-1.4, 5.65, 17.57], [0.55, 3.41, 17.57], [-2.86, 7.78, 18.08], [-3.27, 1.29, 18.08], [-0.63, 1.29, 18.6], [-0.22, 7.78, 18.6], [-2.09, 3.41, 19.11], [-4.04, 5.65, 19.11], [-2.09, 1.78, 19.11], [1.25, 7.28, 19.11], [-0.42, 4.53, 19.29], [-3.05, 4.55, 20.51], [-2.46, 1.12, 20.54], [-8.98, 7.93, 20.55], [0.65, 3.49, 20.75], [-1.46, 5.66, 20.66], [-4.01, 0.03, 20.95], [-1.31, 0.01, 21.74], [0.29, 2.77, 22.16], [-1.22, 6.31, 22.12], [-4.94, 1.24, 22.2], [-1.04, 7.94, 22.17], [-1.14, 3.33, 22.7], [0.12, 5.7, 22.82], [-2.54, 5.89, 22.97], [-3.68, 3.33, 23.22], [1.19, 7.68, 24.22], [-2.0, 1.59, 24.48], [-3.85, 6.57, 23.63], [-2.22, 3.09, 23.89], [-4.92, 0.42, 24.44], [-3.85, 6.4, 25.26], [-2.01, 4.14, 25.13], [-0.75, 8.35, 24.54], [-6.61, 0.0, 7.18], [-6.16, 7.88, 7.08], [0.03, 1.19, 7.09], [-8.34, 4.53, 8.63], [-6.68, 7.21, 8.45], [-10.0, 1.85, 8.45], [-6.78, 5.59, 8.47], [-4.63, 3.48, 8.47], [-8.2, 7.74, 8.89], [-8.48, 1.32, 8.89], [-5.83, 1.36, 9.58], [-5.57, 7.71, 9.58], [-7.37, 3.4, 10.08], [-9.32, 5.66, 10.08], [-7.35, 1.77, 10.01], [-4.05, 7.29, 10.01], [-5.7, 4.53, 10.06], [-8.35, 4.53, 11.52], [-7.7, 1.08, 11.42], [-3.71, 7.99, 11.42], [-4.62, 3.45, 11.6], [-6.79, 5.62, 11.6], [-9.25, 0.0, 11.62], [-4.81, 9.07, 12.84], [-4.93, 2.75, 13.01], [-6.48, 6.32, 13.01], [-10.22, 1.12, 13.01], [-6.47, 7.95, 13.01], [-6.4, 3.24, 13.53], [-5.01, 5.82, 13.53], [-7.65, 5.82, 14.04], [-9.04, 3.24, 14.04], [-3.83, 7.95, 14.56], [-7.58, 1.12, 14.56], [-9.12, 6.32, 14.56], [-7.57, 2.75, 14.56], [-7.45, 9.07, 14.73], [-4.81, 9.07, 15.94], [-9.43, 5.64, 15.99], [-7.27, 3.43, 15.99], [-6.37, 7.96, 16.14], [-10.33, 1.1, 16.14], [-5.71, 4.53, 16.19], [-8.35, 4.53, 17.39], [-6.68, 7.28, 17.57], [-10.02, 1.78, 17.57], [-6.68, 5.65, 17.57], [-4.73, 3.41, 17.57], [-8.14, 7.78, 18.08], [-8.55, 1.29, 18.08], [-5.91, 1.29, 18.6], [-5.5, 7.78, 18.6], [-7.37, 3.41, 19.11], [-9.32, 5.65, 19.11], [-7.38, 1.78, 19.11], [-4.03, 7.28, 19.11], [-5.71, 4.53, 19.29], [-8.35, 4.53, 20.5], [-7.71, 1.1, 20.53], [-3.72, 7.97, 20.53], [-4.68, 3.58, 20.86], [-6.75, 5.54, 20.78], [-9.24, 0.02, 20.92], [-6.65, 0.02, 21.87], [-4.91, 2.84, 22.27], [-6.58, 6.26, 22.21], [0.18, 1.16, 22.06], [-6.58, 7.86, 22.2], [-6.36, 3.27, 23.04], [-5.19, 5.79, 23.01], [-7.86, 5.73, 23.1], [-9.07, 3.18, 23.22], [-3.93, 8.1, 23.3], [-7.66, 0.97, 23.33], [-9.25, 6.1, 23.82], [-7.67, 2.5, 23.7], [-6.81, 8.66, 24.39], [-9.35, 5.35, 25.3], [-7.64, 2.63, 25.36], [-5.79, 4.59, 24.78], [-2.27, 5.55, 36.14], [-2.26, 7.57, 34.68], [-4.02, 6.57, 32.3], [-2.22, 5.56, 30.6], [-4.01, 6.53, 28.98], [-2.53, 7.78, 26.63], [-5.79, 5.55, 36.14], [-5.78, 7.57, 34.68], [-7.55, 6.57, 32.3], [-5.81, 5.59, 30.63], [-7.6, 6.57, 28.91], [-5.74, 7.19, 26.59], [-4.02, 8.57, 36.14], [-5.81, 1.52, 34.68], [-7.57, 0.52, 32.3], [-4.02, 8.59, 30.63], [-7.52, 0.45, 28.84], [-5.83, 1.75, 26.65], [-4.04, 2.52, 36.14], [-4.03, 4.55, 34.68], [-5.8, 3.54, 32.3], [-4.04, 2.56, 30.63], [-5.79, 3.64, 28.93], [-3.79, 4.52, 26.62], [-9.32, 5.55, 36.14], [1.26, 7.57, 34.68], [-0.5, 6.57, 32.3], [-9.34, 5.57, 30.58], [-0.54, 6.58, 28.78], [-9.12, 7.53, 26.42], [-7.54, 8.57, 36.14], [-9.33, 1.52, 34.68], [-0.52, 0.52, 32.3], [-7.55, 8.6, 30.57], [-0.55, 0.51, 28.8], [-9.18, 1.51, 26.6], [-7.57, 2.52, 36.14], [-7.55, 4.55, 34.68], [-9.32, 3.54, 32.3], [-7.55, 2.52, 30.59], [-9.31, 3.51, 28.9], [-7.69, 4.55, 26.64], [-0.5, 8.57, 36.14], [-2.28, 1.52, 34.68], [-4.05, 0.52, 32.3], [-0.47, 8.57, 30.57], [-4.09, 0.57, 28.97], [-2.55, 1.46, 26.5], [-0.52, 2.52, 36.14], [-0.51, 4.55, 34.68], [-2.27, 3.54, 32.3], [-0.49, 2.51, 30.6], [-2.23, 3.5, 28.93], [-0.46, 4.51, 26.53]], "largest_force_eV_per_A": 0.028}, "notes_on_the_results": {"warnings": ["ZnSiO₃'s bare levels, and so the dipole, are those of its partly filled plane, and may be far from a real surface's. So may the line-up, where the crystals hardly bond.", "The joined cell has rearranged, moving an atom of Zn in ZnSiO₃ by 3.9 Å, and another search could end elsewhere.", "The crystals have begun to react or mix, and the values include that. These atoms have lost at least half of their shortest bonds to their own crystal, and are bonded to the other: 2 Zn of ZnSiO₃ (from O to Hf)."]}, "run_times": ["structure search with the learned potential PET-MAD and D3 (214 atoms): 1,138 s on 16 vCPUs (AMD EPYC).", "r²SCAN+rVV10 potentials and edges of a bulk crystal in our DFT code (20 atoms): 7 s on 16 vCPUs (AMD EPYC).", "HSE06 band edges of a bulk crystal in our DFT code (20 atoms): 13 s on 16 vCPUs (AMD EPYC).", "r²SCAN+rVV10 relaxation of a slab in our DFT code, 3 runs (54 to 214 atoms): 39 to 848 s each on 16 vCPUs (AMD EPYC).", "r²SCAN+rVV10 single point of a slab in our DFT code (214 atoms): 286 s on 60 vCPUs (Intel Xeon).", "r²SCAN+rVV10 single point of a slab in our DFT code, 2 runs (54 to 160 atoms): 109 to 115 s each on 16 vCPUs (AMD EPYC)."]}